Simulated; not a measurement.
{"formula": "Ti2V2Al", "space_group": "I4/mmm", "property": "Bader charges", "method": {"name": "r²SCAN, with Bader's analysis of the density", "program": "our DFT code", "known_error": "In our tests on over 100 crystals, our DFT code's and VASP's mean charges of an element differed by 0.01 e in the median, and by about 0.3 e at most, in perchlorates, where our DFT code's match a calculation with all the electrons."}, "notes": ["A Bader charge is not an oxidation state: in a salt it's usually smaller, and in an alloy it also counts how the atoms share the space.", "Our own script averages the atoms' charges, and gives any maximum of the density on a bond between two like atoms of a non-metal or metalloid to those atoms.", "Electrons between the atoms, as in an electride, count as an atom's unless the density has a maximum there.", "The remaining notes are on the crystal's structure and ground state.", "r²SCAN can give a metal moments that are too large, or that the real one lacks, and can choose the wrong order."], "caution": "The crystal's structure or ground state is in some doubt; see the notes after the results.", "structure": {"cell": {"a": 3.144, "c": 15.578}, "sites": [["Ti", "4e", 0, 0, 0.3928], ["V", "4e", 0, 0, 0.2052], ["Al", "2a", 0, 0, 0]], "relaxed_in": "r²SCAN", "starting_structure": "a guess, made by putting other elements into another crystal's structure, and relaxing or resizing it with learned potentials"}, "values": {"mean_charges_e": {"Ti": 0.79, "V": -0.29, "Al": -1.0}, "mean_basin_volumes_Å3": {"Ti": 12.7, "V": 15.6, "Al": 20.4}}, "ground_state": {"method": "r²SCAN", "program": "our DFT code", "energy_above_hull_meV_per_atom": 40, "magnetic_order": "antiferromagnetic"}, "notes_on_the_results": {"notes": ["The remaining notes are on the crystal's structure and ground state.", "In its magnetic order, a distortion strains the crystal by up to 1.0%, which is averaged out in the structure that is given."]}, "run_times": {"this_property": ["Our DFT code, r²SCAN single point with Bader charges (10 atoms, 576 k-points, spin-polarised): 31 s on 16 vCPUs (AMD EPYC)."]}}